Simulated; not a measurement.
{"formula": "AuSiAs", "space_group": "C2", "property": "band gap", "method": {"name": "HSE06, without phonons or spin–orbit coupling, but for the values that name the coupling", "program": "dft"}, "notes": ["HSE06's band edges were sought on its k-mesh, at points where the ground state's bands lie at or near their edges, and where its own levels pointed to a narrower gap. So a place that symmetry doesn't fix is usually taken from those bands, and is only rough.", "The change that spin–orbit coupling makes to the gap is from HSE06 made self-consistent with it.", "Coordinates of k are in the reciprocal axes of the conventional cell."], "caution": "The crystal's structure or ground state is in some doubt; see the notes after the results.", "structure": {"cell": {"a": 7.409, "b": 6.152, "c": 6.238, "beta": 119.1}, "sites": [["Au", "4c", 0.2497, 0, 0.2624], ["Si", "4c", 0.1812, 0.8664, 0.5776], ["As", "4c", 0.1881, 0.618, 0.0882]], "relaxed_in": "r²SCAN", "starting_structure": "a guess, made by putting other elements into another crystal's structure, and relaxing or resizing it with learned potentials"}, "values": {"band_gap_eV": 0.8, "gap_type": "indirect", "valence_top_at": "near k = (0.62, 0, −0.32)", "conduction_bottom_at": "near k = (0.52, 0, −0.65)", "least_direct_gap_eV": 1.15, "least_direct_gap_at": "near k = (0.42, 0, −0.4)", "band_gap_with_spin_orbit_eV": 0.78, "least_direct_gap_with_spin_orbit_eV": 1.1}, "ground_state": {"method": "r²SCAN", "program": "dft", "energy_above_hull_meV_per_atom": 46, "band_gap_eV": 0.6, "band_gap_with_spin_orbit_eV": 0.58, "magnetic_order": "none"}, "notes_on_the_results": {"notes": ["The remaining notes are on the crystal's structure and ground state.", "The crystal lies 46 meV per atom above another structure of this formula, one from our own calculations in space group Cc."], "on_the_method": {"known_error": "In our tests on 27 semiconductors to which it gave under 1 eV, HSE06 missed the measured gap by 0.2 eV on average."}}, "run_times": {"this_property": ["HSE06 single point with band energies, 2 runs (6 atoms): 13 s (32 k-points, bands at 3 k-points) and 37 s (147 k-points, bands at 11 k-points) on 16 vCPUs (AMD EPYC).", "HSE06+SOC single point with band energies (6 atoms, 32 k-points, bands at 3 k-points): 96 s on 16 vCPUs (AMD EPYC).", "Together these used 39 vCPU-minutes."]}}